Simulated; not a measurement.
{"formula": "AgSbF7", "space_group": "Pnma", "property": "magnetic ground state among collinear orders", "method": {"name": "r²SCAN", "program": "dft", "known_error": "On insulators without a U in our tests, it told rightly whether a magnet has a net moment or is an antiferromagnet in 124 of 135, missed measured ordered moments by 0.4 μB on average, and gave an order to 9 of 22 that really have none. Its competing phases and elements may have used any of our builds. Put on one zero, their energies agreed within 0.13 meV per atom in nine of ten, but about one magnetic run in fifty ended in another state."}, "notes": ["The moments are spins alone, and a site's is that within a sphere whose radius is about 0.4 of its atom's shortest bond.", "The values with spin–orbit coupling rest on a further run, with no atom moved and the spins started along c. All the others leave it out."], "caution": "Some of these results are doubtful; see the notes after them.", "structure": {"cell": {"a": 7.728, "b": 7.217, "c": 10.279}, "sites": [["Ag", "4c", 0.1342, 0.25, 0.2431], ["Sb", "4c", 0.2967, 0.25, 0.5575], ["F", "4c", 0.0185, 0.25, 0.024], ["F", "4c", 0.0805, 0.25, 0.6371], ["F", "4c", 0.387, 0.25, 0.193], ["F", "8d", 0.1228, 0.5613, 0.171], ["F", "8d", 0.2231, 0.0708, 0.4324]], "relaxed_in": "r²SCAN", "starting_structure": "a guess, made by putting other elements into another crystal's structure, and relaxing or resizing it with learned potentials"}, "values": {"magnetic_order": "antiferromagnetic", "kind_of_order_is_decided_in_this_method": true, "net_moment_μB_per_formula_unit": 0.0, "site_moments_μB": {"Ag": [0.46, -0.46]}, "with_spin_orbit": {"sizes_of_spin_moments_μB": {"Ag": 0.44}}, "without_it_on_the_same_k_points": {"sizes_of_spin_moments_μB": {"Ag": 0.45}}, "list_of_orders": [{"order": "the ground state's order (spins opposed in all of the Ag–Ag pairs at 3.91 Å and 1/3 at 6.52 Å)", "energy_meV_per_magnetic_atom": -67}, {"order": "spins opposed in all of the Ag–Ag pairs at 3.91 Å and half at 6.52 Å", "energy_meV_per_magnetic_atom": -66}, {"order": "spins opposed in all of the Ag–Ag pairs at 3.91 Å and 2/3 at 6.52 Å", "energy_meV_per_magnetic_atom": -66}, {"order": "spins opposed in all of the Ag–Ag pairs at 3.91 Å (0.4 μB on only half of the Ag)", "energy_meV_per_magnetic_atom": -35}, {"order": "no moments", "energy_meV_per_magnetic_atom": 0}]}, "ground_state": {"method": "r²SCAN", "program": "dft", "energy_above_hull_meV_per_atom": 0}, "notes_on_the_results": {"notes": ["By their coarse meshes of k-points, the list's energies can be several meV off.", "Spins are opposed in all of the Ag–Ag pairs at 3.87 Å. The spins form (100) layers 1.8 to 2.1 Å apart, two up and two down. The pairs that F bridges at over 140° are Ag–F–Ag at 3.87 Å (146°), all opposed.", "This is the lowest state found from 13 collinear starts. The list's distances and energies, per Ag, are from rougher runs with fewer k-points, on the structure relaxed from parallel spins. With the two compared states relaxed and with the full k-points, this state lies 69 meV per Ag below the state without moments. The list leaves out further states, from −3.1 up. In the list, the states at −35 and 0 are metals.", "Without a U, the gap in r²SCAN of a compound with moments on an open d shell can be several times too narrow."]}}